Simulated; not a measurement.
{"formula": "Fr2KRhF6", "space_group": "Fm-3m", "property": "effective masses", "method": {"name": "r²SCAN without spin–orbit coupling or phonons, as the bare bands' conductivity masses, averaged over each edge's carriers at 300 K", "program": "The DFT code and BoltzTraP2 26.3.1"}, "notes": ["The distance to the next band is the least at one k-point, among the states within 0.1 eV of the edge.", "Spin–orbit coupling on its heavy atoms can change the masses markedly.", "Spin–orbit coupling splits a degenerate valence top, and in our tests on nine cubic crystals made the holes' density-of-states mass 1.8 times lighter.", "Values are capped at 50 mₑ. A heavier mass is only rough, and the interpolation's noise can make it far too light.", "The remaining notes are on the crystal's structure and ground state.", "Nearly all the compounds of Fr from which the hull is built are copies of like elements' compounds, so a missing competing phase is likelier than usual.", "In our tests on compounds of Rh, Ir, Pd, Pt or Au with oxygen or a halogen, the gap in r²SCAN was typically 30 to 50% narrower than HSE06's, which may itself be too wide.", "With spin–orbit coupling a gap in r²SCAN is usually too narrow, so it needn't be nearer the real one than the gap without."], "caution": "Some of these results are doubtful; see the notes after them.", "values": {"electron_mass_mₑ": 3.9, "electron_density_of_states_mass_mₑ": 7.2, "effective_density_of_conduction_states_at_300_K_per_cm3": 4.9e+20, "conduction_bottom_at": "X", "distance_to_the_next_conduction_band_eV": 0.05, "hole_mass_mₑ": "over 50", "hole_density_of_states_mass_mₑ": "over 50", "valence_top_at": "X", "distance_to_the_next_valence_band_eV": 0.0}, "structure": {"cell": {"a": 9.156}, "sites": [["Fr", "8c", 0.25, 0.25, 0.25], ["K", "4a", 0, 0, 0], ["Rh", "4b", 0.5, 0.5, 0.5], ["F", "24e", 0.2822, 0, 0]], "relaxed_in": "r²SCAN", "starting_structure": "a guess, made by putting other elements into another crystal's structure, with its cell estimated from like compounds, by learned potentials and a fit to DFT's volumes"}, "ground_state": {"method": "r²SCAN", "program": "dft", "energy_above_hull_meV_per_atom": 0, "magnetic_order": "none"}, "notes_on_the_results": {"notes": ["Holes, whose edge lies at X: 59 mₑ in all directions. Their density-of-states mass, with all bands and valleys, is 61 mₑ. Two bands meet at the edge, to within 5 meV."], "on_the_method": {"known_error": "We have no test on bands as narrow as its electrons' and holes', whose masses depend strongly on the functional, and whose real carriers often hop as small polarons."}}, "run_times": {"this_property": ["r²SCAN single point with band energies, 4 runs (10 atoms, 4×4×4 k-mesh): from 4 s (bands at 1 k-point) to 20 s (bands at 81 k-points) on 4 vCPUs, summing to 40 s.", "r²SCAN single point with band energies, 2 runs (10 atoms, 4×4×4 k-mesh, bands at 320 k-points): 15 to 16 s each on 16 vCPUs (Intel Xeon).", "BoltzTraP2, band interpolation and Boltzmann transport (10 atoms, 5 bands, 92 irreducible k-points): 8 s on 4 vCPUs (AMD EPYC).", "Together these used 11 vCPU-minutes."]}}